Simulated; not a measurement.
{"film": "amorphous In–Ga–Zn oxide (In:Ga:Zn = 5:1:3)", "defect": "one Cl in place of an O", "series": "Cl atoms in place of O in amorphous In–Ga–Zn oxide (In:Ga:Zn = 5:1:3), from site to site", "method": "Plane-wave PAW DFT in our DFT code, at the one k-point (¼, ¼, ¼) and at the film's own fixed lattice. r²SCAN found the structures, with the middle of a smooth cutoff at 330 eV in the searches and then at 540 eV. HSE06, DD-PBE0 and HISS are single points at those structures, at 510 eV. DD-PBE0 has 1/ε∞ = 0.255 of exact exchange, by the film's calculated ε∞, and HISS is a double range-separated hybrid. An even number of electrons was relaxed without spin, and then tested for a lower magnetic state in r²SCAN, but not in the hybrids. \"HSE06, relaxed\" is no single point, but has each structure converged again in HSE06. At each charge DFT relaxed starting structures about the site. Where a first round of those gave a form of the wanted sort, with an even number of electrons, a learned potential proposed more. The lowest form of that sort was taken, which needn't be the lowest in the cell. Where hops were searched, it then settled, step by step, into any lower minimum that it reaches with its charge kept, either over less than 0.2 eV or, if that minimum is no hop away, by a way no higher than its lowest hop. The film wasn't annealed about it. At +1 it's the ion Cl⁻ at the chosen O's site, or within 2.5 Å of it. At −1, r²SCAN searched for a form that traps two further electrons on metals, of which one lies within 4.2 Å of that site or of the ion. Where there is none, or the level (+1/−1) lies over the conduction edge, it's a shallow donor as far as this search shows, and any such trap is at most metastable. Its starts had the ion at or beside its site, so that form and level are for an ion that has had no time to diffuse away. Parting into a neutral vacancy and a distant ion is often lower, and is estimated apart, where both were calculated. That adds the vacancy's formation energy to that of the added ion that is its cell's lowest in r²SCAN, with no interaction or barrier. Charge 0 wasn't searched, since all three traps of one electron that we tested gave it to the band in a larger cell. A hop moves the defect by over 1.5 Å, or changes which anions are bonded to each other. It keeps its charge all the way, and in r²SCAN has a barrier back of at least 0.15 eV. Ways on which the charge leaves for a band weren't aimed at, and don't count. A move of under 2.5 Å counts only if the ion both loses a metal and gains one. Changing places with an O was hardly searched. A hop may only cross the void that it's in, and leaving that can take several times as much, so the lowest doesn't show how mobile it is. Its hops were aimed at places between the film's atoms. Most leave its own site vacant, though an O may move in. Those by way of a second vacancy, which may be far lower, weren't searched. A hop's barrier is r²SCAN's highest saddle over the start, with no zero-point energy or correction for images. Where it has several, those within 0.1 eV of that one were tested too, and some lower ones, as where its prefactor is large. Its rate adds the waiting time over any of them that lengthens the wait by a quarter or more in some method. An untested one may still be the slowest. A rate is along that one way, and counts no time in any minimum but the start. A hop's end may fall further. A single hop may be undone, so these aren't the activation energies of diffusion. Climbing-image nudged elastic bands (NEBs) ran towards the likeliest neighbouring minima. A saddle was sought at each hump, and any that converged was relaxed down both sides, until saddles, or NEBs with no hump, joined the two ends, or a few rounds had run. The lowest hops found are given, with each sort of end in turn. Rates are from harmonic transition-state theory with quantum modes and no thermal expansion, times Skodje and Truhlar's tunnelling factor for a parabolic barrier. A prefactor is one saddle's rate divided by exp(−barrier/kT), so it includes the zero-point energy, which the barrier leaves out. Every method's rate has r²SCAN's prefactor, in which any other mode within 15 cm⁻¹ of zero counts as 15. The modes are the whole cell's, at the lower cutoff. Structures and charges are r²SCAN's. A way that was still unjoined after a few rounds of NEBs was dropped, unless those put it under every joined hop, in which case more were run. In, Ga and Zn count as bonded to O, F or N within 2.65, 2.35 and 2.5 Å, and to Cl within 0.35 more. Two anions are bonded within 2.1 Å, or 2.3 with Cl. A metal's count of O leaves out an added O₂. Its bond to O is broken or made if it passes that length by 0.15 Å on both sides.", "film's_making": "The film is modelled by 6 cubic, periodic and stoichiometric cells of 168 atoms, with no surface and no hydrogen of their own. A learned potential cooled each from a melt, at 10 K/ps from 1,900 to 700 K, at no pressure. 2 more of this film's cells were dropped for beginning to crystallise. r²SCAN relaxed the cells to zero pressure, though a cube keeps a shear stress of about 1 GPa, and aged them: it put a vacancy (neutral, and +2) or a proton at each O, or a hydride beside each metal atom, relaxed, undid that and relaxed again, and kept any form that was over 0.04 eV lower with no O–O or metal–metal bond. A wider search can still find lower ones. A sputtered or ALD film isn't made so, and its structure may differ.", "known_errors": "At 14 sites of seven such defects in two compositions, r²SCAN's search was repeated with about twice the starts and paths. Two, of F and Cl in an O's place, found lower starts and hadn't ended. Of the others' 14 lowest barriers, eight stayed within 0.05 eV, and six fell, by 3 to 23%, so a lower hop is often missed. Converged again in cells four times as large, in r²SCAN at the lower cutoff, 13 barriers moved by 0.06 eV (root mean square; 4% of their mean), and one of them by about 20%. Another, which moves 26 atoms, didn't converge there. At the same structures, 94 r²SCAN barriers, none of them O₂'s, differed in VASP by 0.05 eV (root mean square; 4% of their mean), and the oxide ion's by 9%. Against the RPA at the same structures, 131 barriers of F, Cl, N₂ and the oxide ion differed by 8% in r²SCAN, 4% in HSE06, 5% in DD-PBE0 and 14% in HISS (root mean squares, over their mean of 1.3 eV). These defects' prefactors weren't tested, and nor was the harmonic approximation.", "lab_check": "We know of no measured barrier or rate that is surely this defect's, so these values are unchecked.", "cell": {"atoms": "In40 Ga8 Zn24 O96", "side_Å": 12.89, "film's_density_g/cm³": 6.31}, "site": "cell 6, site 143 (In2Zn2), an O that was chosen at random, apart from its cell's others", "charges": [{"charge": "+1", "start": {"it_is": "a chloride ion", "its_anions": [{"atom": "Cl", "its_metals_(and_how_many_O_each_has)": "In at 2.44 Å (4 O), Zn at 2.47 Å (4 O), In at 2.81 Å (5 O)", "Bader_charge_e": -0.62}]}, "search": "36 relaxations at neighbouring places, 39 NEBs and 26 saddles, some of which may be the same", "hops": [{"hop": "Cl moves to another place", "its_move_Å": 4.05, "its_metals": {"kept": "Zn", "lost": "In2", "gained": "In"}, "from_its_site_at_the_start_and_the_end_Å": [0.5, 3.8], "an_O_ends_within_1_Å_of_where_it_was": false, "saddles_on_the_way": 2, "film's_change": {"furthest_move": "Cl by 4.05 Å", "move_over_0.5_Å": "1 Cl, 13 O, 3 Zn and 2 In", "bonds_broken": "6 In–O and 7 Zn–O", "bonds_made": "6 In–O, 1 Ga–O and 5 Zn–O"}, "saddle": {"its_unstable_mode_moves_most": "Cl", "its_anions": [{"atom": "Cl", "its_metals_(and_how_many_O_each_has)": "Zn at 2.23 Å (3 O), Zn at 2.58 Å (4 O), In at 2.75 Å (5 O), In at 2.91 Å (5 O)", "Bader_charge_e": -0.66}], "atoms_within_3.5_Å_of_the_moving_Cl_xyz": "Cl 0.00 0.00 0.00; Zn -0.71 1.44 1.54; Zn 0.51 1.06 -2.30; O 0.02 -0.81 -2.45; In -2.01 -0.61 -1.76; In 1.65 -1.89 -1.48; O 2.47 -1.37 0.70; O 1.07 1.38 2.36; O -2.44 0.77 1.64; O -1.54 1.60 -2.24; O -0.23 -2.53 2.12; O -2.10 -2.56 -0.98; In 2.49 -0.16 2.42", "imaginary_wavenumber_cm⁻¹": 39}, "end": {"it_is": "a chloride ion", "its_anions": [{"atom": "Cl", "its_metals_(and_how_many_O_each_has)": "Zn at 2.27 Å (3 O), In at 2.64 Å (5 O)", "Bader_charge_e": -0.66}]}, "end_over_the_start_eV": {"r²SCAN": 1.34, "HSE06": 1.49, "DD-PBE0": 1.5, "HISS": 1.64, "HSE06, relaxed": 1.49}, "barrier_eV": {"r²SCAN": 1.75, "HSE06": 1.66, "DD-PBE0": 1.66, "HISS": 1.51, "HSE06, relaxed": 1.64}, "barrier's_range_across_methods": {"eV": 0.23, "percent_of_their_mean": 14}, "repeats": [{"method": "r²SCAN in VASP 6.6.1, with its usual PAW potentials (In_d, Ga_d, Zn, O and Cl), at 600 eV and at the same k-point and structures. Where a filled level lies within 0.5 eV of the conduction edge, the lower of a singlet and a triplet is taken. A charged cell's PBEsol start warns of BRMIX, as it begins from neutral atoms.", "barrier_eV": 1.84}], "zero-point_change_eV": 0.06, "rates": {"100 °C": {"prefactor_THz": 1.3, "log10_of_the_rate_per_second": {"r²SCAN": -11.5, "HSE06": -10.4, "DD-PBE0": -10.3, "HISS": -8.3, "HSE06, relaxed": -10.1}, "range_in_decades": 3.2}, "250 °C": {"prefactor_THz": 1.8, "log10_of_the_rate_per_second": {"r²SCAN": -4.6, "HSE06": -3.8, "DD-PBE0": -3.7, "HISS": -2.3, "HSE06, relaxed": -3.6}, "range_in_decades": 2.3}, "400 °C": {"prefactor_THz": 2.0, "log10_of_the_rate_per_second": {"r²SCAN": -0.8, "HSE06": -0.2, "DD-PBE0": -0.1, "HISS": 1.0, "HSE06, relaxed": 0.0}, "range_in_decades": 1.8}}, "notes": ["In HISS there is little or no barrier back, so the end wouldn't last.", "Much of the cell rearranges on the way, so its barrier and prefactor may depend strongly on the cell's size."]}], "barriers_of_the_other_hops_that_were_found,_in_r²SCAN_at_the_lower_cutoff_eV": [1.97, 2.42, 2.83], "notes": ["While its hops were searched, it settled 0.07 eV under the first search's lowest form, in r²SCAN, and they start from there.", "r²SCAN's search also met a minimum 0.16 eV under the start, with the defect 4.0 Å away and 19 of the atoms moved by over 0.5 Å. That may be a gain of the film's own."]}], "note_on_the_runs": "A run of rough relaxations has up to four, with the time of all and the steps of the longest.", "run_times": ["rough r²SCAN relaxations of a search, in our DFT code, 10 runs (168 atoms): 405 to 3,150 s each on 4 vCPUs (AMD EPYC, AMD EPYC 9755, Intel Xeon).", "rough r²SCAN bands, with their saddles and descents, in our DFT code, 39 runs (168 atoms): 245 to 2,502 s each on 4 vCPUs (AMD EPYC, AMD EPYC 9755, Intel Xeon).", "r²SCAN saddle search and single point, in our DFT code (168 atoms): 775 s on 8 vCPUs (Intel Xeon).", "single points in HSE06, DD-PBE0, HISS, with the search for lower states, in our DFT code, 2 runs (168 atoms): 39 to 41 s each on one H100.", "HSE06 saddle search and single point, in our DFT code (168 atoms): 39 s on one H100.", "r²SCAN relaxation and single point, in our DFT code (168 atoms): 607 s on 8 vCPUs (Intel Xeon).", "HSE06 relaxation and single point, in our DFT code (168 atoms): 23 s on one H100.", "the whole cell's rough r²SCAN force constants, by finite differences, in our DFT code, 2 runs (168 atoms): 191 to 195 s each on one H100."]}